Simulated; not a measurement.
{"series": "Adsorption of NEt3 on TiN(111)", "what_changes": "how the surface is ended", "about": "These values are gathered from the members' own records, and the series may have further members that aren't given here. A pair of members is compared in the methods that have both. The methods disagree on it if two put it in opposite orders, each by more than any stated margin, and it's otherwise too close to tell if one is within that margin. Signs are counted likewise. A percentage is null where the mean size is within the margin. Agreement between methods doesn't show that they're right.", "quantities": [{"quantity": "adsorption energy, in eV", "methods_and_checks": ["Plane-wave PAW DFT, with one adsorbate in a periodic slab's cell. A learned potential proposed the poses, r²SCAN+rVV10 relaxed the best, and the other functionals took its lowest structure, which they relaxed again on metals and left as it was elsewhere, so another form may be lower in them. Each value is for the lowest structure found in which the adsorbate stays whole, counted from the clean slab and the free adsorbate, and is negative for binding. A member that reacted in every start, or in effect in its lowest structure, is missing. Reactions weren't searched for and no barrier was calculated, so a member with no remark on a lower product may be only metastable too. Members can also differ in their cell, as each one's coverage shows, and unlike surfaces in their slab's thickness and in how fully they're ended."], "members": [{"member": "TiN(111), with a full layer of NH in the places of the next N", "note": "1.1 per nm²; hydrogen-bonded; its class is unchecked against measurements", "r²SCAN+rVV10": -0.59, "rev-vdW-DF2": -0.51, "vdW-DF2": -0.51}, {"member": "TiN(111), with a full layer of O in the places of the next N", "note": "1.1 per nm²; N bonded to the surface's Ti at 2.14 Å, with 3 Ti–N bonds of the slab opened; its class is unchecked against measurements", "r²SCAN+rVV10": -1.28, "rev-vdW-DF2": -1.1, "vdW-DF2": -1.65}, {"member": "TiN(111), with a full layer of O in the places of the next N, and H on one O in three", "note": "1.1 per nm²; no bond to the surface; the search also met a lower product of a reaction, at -1.35 eV in r²SCAN+rVV10; its class is unchecked against measurements", "r²SCAN+rVV10": -0.66, "rev-vdW-DF2": -0.53, "vdW-DF2": -0.53}], "agreement": {"margin": 0.05, "all methods": {"on_each_member's_sign": {"agree": 3, "disagree": 0}, "on_each_pair's_order": {"agree": 2, "disagree": 0, "too_close_to_tell": 1}}, "rev-vdW-DF2 against r²SCAN+rVV10": {"on_each_member's_sign": {"agree": 3, "disagree": 0}, "on_each_pair's_order": {"agree": 2, "disagree": 0, "too_close_to_tell": 1}, "mean_difference": 0.13, "mean_absolute_difference_as_percent_of_the_mean_size": 15.4, "mean_absolute_difference_in_changes_between_members_as_percent_of_their_mean_size": 14.5}, "vdW-DF2 against r²SCAN+rVV10": {"on_each_member's_sign": {"agree": 3, "disagree": 0}, "on_each_pair's_order": {"agree": 2, "disagree": 0, "too_close_to_tell": 1}, "mean_difference": -0.0533, "mean_absolute_difference_as_percent_of_the_mean_size": 22.9, "mean_absolute_difference_in_changes_between_members_as_percent_of_their_mean_size": 72.5}}}]}